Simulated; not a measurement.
{"title": "Electromigration barriers: the Si antisite with a vacancy in ScSi", "crystal": {"formula": "ScSi", "structure": "CrB type", "space group": "Cmcm (63)", "r²SCAN conventional cell's edges in Å, and its angles": [3.992, 9.892, 3.663, 90.0, 90.0, 90.0]}, "method": "Plane-wave PAW DFT in our DFT code, in a periodic cell of 96 sites, at the perfect crystal's lattice at 0 K, with no spin–orbit coupling or zero-point energy. The learned potential PET-MAD proposed the starting structures, and gives none of the values. Structures and vibrations are r²SCAN's, without spin, with 0.25 eV of Gaussian smearing and k-points about 0.25 Å⁻¹ apart. Energies are single points on an interpolated mesh that is three times as fine, extrapolated from 0.15 eV of smearing to none, each with a search for lower electronic and magnetic states at 0.39 Å⁻¹. PBEsol and RPBE take those structures, scaled to their own volumes of the crystal. The smooth cutoff's middle is 360 eV in r²SCAN and 360 eV in the others. Each energy is corrected to zero pressure, by r²SCAN's stress and bulk modulus. The vibrations of form 2, form 3, form 4, form 5, form 6 and form 7 were run separately, in 43 minutes on an H100, and aren't among its listed runs.", "lab_check": "This method missed its lab check. The main method differed from the measured values of 12 energies of vacancies' formation and migration by 12% on average; 5 elements' activation energies of self-diffusion by 3% on average; 5 elements' diffusion coefficients at high temperatures by a factor of 6.9 on average (all too low); 7 tracers' activation energies in compounds by 27% on average (5 too high); and 4 tracers' diffusion coefficients in compounds by a factor of 110 on average (all too low). Those are in Al, Co, Cu, Mo, MoSi2, Ni2Si, Ni3Al, NiAl, TiAl and W, and we found no firm value for Ru, Rh or Ir. Only the compounds' tracers were outside our limits. Compounds were taken as exactly stoichiometric, though a slight excess of one element can move their energies by more than these misses.", "our_tests": "In r²SCAN, in five or six crystals of high symmetry, cells of over twice the size moved 24 single defects' formation energies by 2% on average (0.13 eV at most), and 10 vacancies' barriers by 2% (0.08 eV). One of those cells' 9 searches for an interstitial missed its lowest form, by 0.2 eV. Denser k-points moved such energies by under 1% on average, and prefactors by up to threefold. A second search, on another potential, repeated 20 of 20 defects' barriers, and VASP's single points differed on 13 by under 1% on average (0.04 eV at most). A search can still miss a lower form or route. ", "about": "As this defect travels it carries 2 Sc atoms the other way and 1 Si atom with it. A migration barrier is the highest saddle of the lowest route found on which the defect advances without end, over the lowest form that has the same atoms, which needn't lie on that route. How much it carries depends on its number too, so the activation energy adds its formation energy, with atoms taken from or given to the bulk. That is an effective energy at 300 °C, with the chemical potentials that the bulk's single defects set at the exact composition. Rates are from classical harmonic transition-state theory, with the forms in equilibrium with each other, and are poor for barriers under about 0.15 eV. All methods use r²SCAN's vibrations of all the free atoms, in which any mode under 1.0 THz counts as that, but for a saddle's unstable one. Diffusion is that of a walk on the listed hops. A hop with no prefactor of its own takes that of r²SCAN's limiting one, and a form with no vibrations of its own takes the entropy of r²SCAN's lowest. The walk's count of parallel paths can be threefold off. The temperatures stand for a working chip, an accelerated test and the hottest step in making its wiring, at zero pressure. The current's force isn't calculated here. Lengths are in Å, volumes in Å³, charges in e and moments in μB. Bader charges are rough, and are left out where the program found their basins unstable. In r²SCAN the Si antisite with a vacancy rests at 0 K as 2 × Sc vacancy and Si interstitial, which is 0.07 eV lower, and its barrier counts from there.", "search": {"about": "The potential tried hops of near atoms of either element into an empty site, and of two in a chain where one alone fell back. The defect had to stay within about 5 Å across, with at most three further misplaced atoms or empty sites. It sought no saddle over 7 eV. r²SCAN screened the likely hops by single points, and refined the lowest routes by climbing-image elastic bands.", "on the potential": {"forms": 123, "elastic bands": 721}, "in r²SCAN": {"single points": 45, "relaxations": 17, "elastic bands": 20}}, "effective formation energy of its lowest form, eV": {"r²SCAN": 4.82, "PBEsol": 4.68, "RPBE": 4.4, "spread": "0.42 eV, or 9% of their mean size"}, "binding energy of form 1 against its parts far apart (2 × Sc vacancy and Si interstitial), in eV, positive if bound": {"r²SCAN": 2.76, "PBEsol": 2.76, "RPBE": 2.52}, "supercell": [[-7.9832, 9.8915, 0.0], [7.9832, 9.8915, 0.0], [7.9832, 0.0, -10.9901]], "perfect crystal, in r²SCAN": {"Si": {"mean Bader charge": -1.47, "mean Bader volume": 24.4}, "Sc": {"mean Bader charge": 1.47, "mean Bader volume": 11.7}}, "forms, with energies over each method's lowest": [{"form": 1, "energy, eV": {"r²SCAN": 0.0, "PBEsol": 0.04, "RPBE": 0.0}, "in r²SCAN": {"parts": [{"part": "Sc vacancy", "neighbours": {"Si": "1 at 1.88, 2 at 2.72, 1 at 2.75, 2 at 2.81, 2 at 2.98", "Sc": "1 at 3.22, 1 at 3.26"}, "neighbours in the perfect cell": {"Si": "5 at 2.77, 2 at 2.95", "Sc": "2 at 3.30"}, "neighbours' mean Bader charges": {"Si": -1.05, "Sc": 1.49}}, {"part": "Sc vacancy", "neighbours": {"Si": "2 at 2.72, 1 at 2.75, 2 at 2.81, 2 at 2.98", "Sc": "1 at 3.22, 1 at 3.26"}, "neighbours in the perfect cell": {"Si": "5 at 2.77, 2 at 2.95", "Sc": "2 at 3.30"}, "neighbours' mean Bader charges": {"Si": -1.1, "Sc": 1.49}}, {"part": "Si interstitial", "neighbours": {"Si": "2 at 2.30, 2 at 2.98", "Sc": "2 at 2.68"}, "Bader charge": -0.69, "Bader volume": 23.3}], "the parts' distances from each other": [3.66, 1.88, 1.88], "structure": {"elements, in order": "Si49Sc46", "positions": [[-1.9959, 10.7086, -0.8884], [-1.9958, 9.124, -2.7474], [5.9874, 10.6818, -8.2491], [5.9874, 9.0772, -10.0623], [7.9944, 15.6158, -8.2625], [7.9482, 14.0556, -10.11], [7.9943, 5.7243, -8.2225], [7.9738, 4.1432, -10.0607], [2.0002, 10.7018, -4.5827], [1.9934, 9.0981, -6.407], [1.9999, 10.7019, -0.9124], [1.9872, 9.1086, -2.7475], [9.979, 10.6859, -8.2426], [9.9765, 9.0981, -10.0781], [4.0139, 15.6453, -4.5893], [4.0009, 14.0346, -6.4242], [4.0139, 15.6454, -0.9056], [3.9999, 14.0497, -2.7474], [3.9807, 5.7244, -8.2225], [4.0011, 4.1432, -10.0608], [1.9959, 10.6859, -8.2426], [1.9984, 9.0981, -10.0781], [3.9598, 5.7562, -4.5924], [4.0269, 4.164, -6.3749], [3.9596, 5.7564, -0.9024], [3.9421, 4.188, -2.7474], [3.9805, 15.6158, -8.2625], [4.0267, 14.0556, -10.11], [5.9874, 10.6687, -4.5785], [5.9874, 9.0705, -6.4053], [5.9875, 10.6687, -0.9164], [5.9874, 9.0693, -2.7475], [5.9875, 0.7902, -8.2361], [13.9707, 9.0704, -10.0798], [-0.0223, 5.7538, -4.5894], [7.9739, 14.0346, -6.4243], [-0.0222, 5.7539, -0.9057], [-0.0082, 4.1583, -2.7475], [0.0319, 15.6476, -4.5924], [7.9481, 4.164, -6.3749], [0.0321, 15.6478, -0.9023], [0.0491, 14.0793, -2.7474], [9.9746, 10.7018, -4.5828], [9.9815, 9.098, -6.4071], [-5.9916, 10.7019, -0.9124], [2.0044, 19.0, -2.7476], [-1.9958, 10.7078, -4.6069], [-1.9958, 9.0769, -6.423], [-1.9962, 13.0347, -2.7439], [-1.9958, 6.3362, -2.7475], [5.9874, 13.4523, -8.2463], [5.9875, 6.3106, -10.0481], [-0.0002, 8.5065, -8.2472], [7.9816, 11.2714, -10.0652], [7.9829, 8.5065, -8.2379], [7.9781, 1.3677, -10.074], [2.0424, 13.4676, -4.5906], [1.9792, 6.3282, -6.4097], [2.0424, 13.4676, -0.9041], [9.9792, 13.464, -8.2425], [9.9623, 6.3283, -10.0753], [4.0022, 18.4244, -4.5882], [3.9969, 11.2592, -6.411], [-3.981, 8.5332, -0.907], [4.0026, 11.2672, -2.7474], [3.992, 8.5065, -8.2379], [11.9801, 11.2592, -10.0741], [1.9958, 13.464, -8.2425], [9.9959, 16.2198, -10.0753], [3.9865, 8.5027, -4.5724], [3.9932, 1.3796, -6.42], [3.9865, 8.5028, -0.9224], [-4.0077, 11.26, -2.7478], [11.9751, 8.5065, -8.2473], [3.9933, 11.2714, -10.0652], [5.9874, 13.4561, -4.5824], [5.9875, 6.2825, -6.3872], [-1.9957, 3.5646, -0.9126], [5.9874, 6.2149, -2.7473], [5.9875, 3.5608, -8.2387], [5.9874, 16.174, -10.0978], [-0.0106, 8.533, -4.5882], [7.9779, 11.2592, -6.4111], [-0.0106, 8.5332, -0.907], [7.9723, 11.2672, -2.7475], [7.9883, 8.5027, -4.5725], [-0.0015, 11.2711, -6.4199], [0.0052, 18.3943, -0.9224], [0.016, 11.2601, -2.7478], [1.9493, 3.5761, -4.5908], [2.0125, 16.2196, -6.4097], [1.9492, 3.5761, -0.9041], [2.0261, 16.2373, -2.7474], [1.9655, 6.3458, -2.7475], [5.9874, 16.202, -6.4371]]}}}, {"form": 2, "energy, eV": {"r²SCAN": 0.07, "PBEsol": 0.0, "RPBE": 0.01}, "in r²SCAN": {"parts": ["Sc vacancy", "Si on Sc's site"], "the parts' distances from each other, from an antisite's lattice site": [3.99], "other atoms far off any site, with that distance": [["Si", 0.9]], "its vibrations' entropy over form 1's, with thermal expansion, in k": -0.1, "its share of these defects at 300 °C": 0.35}}, {"form": 3, "energy, eV": {"r²SCAN": 0.12, "PBEsol": 0.07, "RPBE": 0.05}, "in r²SCAN": {"parts": ["Sc vacancy", "Si on Sc's site"], "the parts' distances from each other, from an antisite's lattice site": [3.49], "other atoms far off any site, with that distance": [["Si", 0.95]], "its vibrations' entropy over form 1's, with thermal expansion, in k": -0.3, "its share of these defects at 300 °C": 0.09}}, {"form": 4, "energy, eV": {"r²SCAN": 0.14, "PBEsol": 0.11, "RPBE": 0.1}, "in r²SCAN": {"parts": ["Sc vacancy", "Si on Sc's site"], "the parts' distances from each other, from an antisite's lattice site": [3.49], "other atoms far off any site, with that distance": [["Si", 1.18]], "its vibrations' entropy over form 1's, with thermal expansion, in k": -0.2, "its share of these defects at 300 °C": 0.07}}, {"form": 5, "energy, eV": {"r²SCAN": 0.18, "PBEsol": 0.12, "RPBE": 0.11}, "in r²SCAN": {"parts": ["Sc vacancy", "Si on Sc's site"], "the parts' distances from each other, from an antisite's lattice site": [5.18], "other atoms far off any site, with that distance": [["Si", 0.93]], "its vibrations' entropy over form 1's, with thermal expansion, in k": 0.1, "its share of these defects at 300 °C": 0.04}}, {"form": 6, "energy, eV": {"r²SCAN": 0.21, "PBEsol": 0.12, "RPBE": 0.11}, "in r²SCAN": {"parts": ["Sc vacancy", "Si on Sc's site"], "the parts' distances from each other, from an antisite's lattice site": [3.66], "other atoms far off any site, with that distance": [["Si", 0.8]], "its vibrations' entropy over form 1's, with thermal expansion, in k": 0.8, "its share of these defects at 300 °C": 0.02}}, {"form": 7, "energy, eV": {"r²SCAN": 0.24, "PBEsol": 0.12, "RPBE": 0.11}, "in r²SCAN": {"parts": ["Sc vacancy", "Si on Sc's site"], "the parts' distances from each other, from an antisite's lattice site": [3.66], "its vibrations' entropy over form 1's, with thermal expansion, in k": 0.6, "its share of these defects at 300 °C": 0.02}}, {"form": 8, "energy, eV": {"r²SCAN": 0.27, "PBEsol": 0.18, "RPBE": 0.18}, "in r²SCAN": {"parts": ["Sc vacancy", "Si on Sc's site"], "the parts' distances from each other, from an antisite's lattice site": [5.18], "other atoms far off any site, with that distance": [["Si", 0.86]]}}, {"form": 9, "energy, eV": {"r²SCAN": 0.28, "PBEsol": 0.21, "RPBE": 0.19}, "in r²SCAN": {"parts": ["Sc vacancy", "Si on Sc's site"], "the parts' distances from each other, from an antisite's lattice site": [5.42], "other atoms far off any site, with that distance": [["Si", 0.9]]}}, {"form": 10, "energy, eV": {"r²SCAN": 0.37, "PBEsol": 0.27, "RPBE": 0.27}, "in r²SCAN": {"parts": ["Sc vacancy", "Si on Sc's site"], "the parts' distances from each other, from an antisite's lattice site": [3.3], "other atoms far off any site, with that distance": [["Si", 0.9]]}}, {"form": 11, "energy, eV": {"r²SCAN": 0.51, "PBEsol": 0.32, "RPBE": 0.33}, "in r²SCAN": {"parts": ["Sc vacancy", "Si on Sc's site"], "the parts' distances from each other, from an antisite's lattice site": [3.3], "other atoms far off any site, with that distance": [["Si", 0.65]]}}, {"form": 12, "energy, eV": {"r²SCAN": 1.93, "PBEsol": 1.72, "RPBE": 1.7}, "in r²SCAN": {"parts": ["Si vacancy", "Si on Sc's site", "Si on Sc's site"], "the parts' distances from each other, from an antisite's lattice site": [2.77, 2.95, 5.18], "other atoms far off any site, with that distance": [["Si", 1.05], ["Si", 1.01]]}}], "hops, with energies likewise": [{"hop": 1, "from form": 6, "to form": 1, "moves": ["Si goes 2.41 Å along about ⟨001⟩, from Sc's site to off the sites"], "saddle, eV": {"r²SCAN": 0.27, "PBEsol": 0.16, "RPBE": 0.14}}, {"hop": 2, "from form": 7, "to form": 1, "moves": ["Si goes 1.93 Å, from Sc's site to off the sites"], "saddle, eV": {"r²SCAN": 0.29, "PBEsol": 0.12, "RPBE": 0.13}}, {"hop": 3, "from form": 4, "to form": 4, "moves": ["Si goes 1.99 Å"], "saddle, eV": {"r²SCAN": 0.29, "PBEsol": 0.29, "RPBE": 0.25}}, {"hop": 4, "from form": 5, "to form": 8, "moves": ["Si goes 1.43 Å along about ⟨001⟩"], "saddle, eV": {"r²SCAN": 0.33, "PBEsol": 0.22, "RPBE": 0.19}}, {"hop": 5, "from form": 3, "to form": 4, "moves": ["Si goes 1.77 Å along about ⟨001⟩"], "saddle, eV": {"r²SCAN": 0.33, "PBEsol": 0.18, "RPBE": 0.16}}, {"hop": 6, "from form": 11, "to form": 10, "moves": ["Si goes 1.13 Å along about ⟨021⟩, from Sc's site to off the sites"], "saddle, eV": {"r²SCAN": 0.54, "PBEsol": 0.33, "RPBE": 0.34}}, {"hop": 7, "from form": 11, "to form": 11, "moves": ["Si goes 2.0 Å along about ⟨01-2⟩, from Sc's site to Sc's site"], "saddle, eV": {"r²SCAN": 0.75, "PBEsol": 0.61, "RPBE": 0.63}}, {"hop": 8, "from form": 3, "to form": 6, "moves": ["Sc goes 3.43 Å along about ⟨-212⟩, from Sc's site to Sc's site"], "saddle, eV": {"r²SCAN": 1.78, "PBEsol": 1.76, "RPBE": 1.57}, "r²SCAN Vineyard prefactor from form 1, THz": 14.0}, {"hop": 9, "from form": 9, "to form": 3, "moves": ["Sc goes 3.46 Å along about ⟨212⟩, from Sc's site to Sc's site", "Si swings aside and back"], "saddle, eV": {"r²SCAN": 1.87, "PBEsol": 1.75, "RPBE": 1.63}}, {"hop": 10, "from form": 8, "to form": 12, "moves": ["Si goes 2.21 Å, from Si's site to off the sites", "Si goes 1.52 Å along about ⟨-212⟩"], "saddle, eV": {"r²SCAN": 1.94, "PBEsol": 1.68, "RPBE": 1.69}}, {"hop": 11, "from form": 12, "to form": 5, "moves": ["Si goes 2.04 Å, from off the sites to Si's site"], "saddle, eV": {"r²SCAN": 1.94, "PBEsol": 1.78, "RPBE": 1.72}}, {"hop": 12, "from form": 5, "to form": 9, "moves": ["Sc goes 3.24 Å along about ⟨012⟩, from Sc's site to Sc's site", "Si goes 1.49 Å along about ⟨001⟩", "Si swings aside and back"], "saddle, eV": {"r²SCAN": 2.13, "PBEsol": 2.01, "RPBE": 1.87}, "r²SCAN Vineyard prefactor from form 1, THz": 9.5}, {"hop": 13, "from form": 6, "to form": 10, "moves": ["Sc goes 3.23 Å along about ⟨01-2⟩, from Sc's site to Sc's site", "Si goes 1.28 Å along about ⟨001⟩, from Sc's site to off the sites"], "saddle, eV": {"r²SCAN": 2.11, "PBEsol": 1.98, "RPBE": 1.85}, "r²SCAN Vineyard prefactor from form 1, THz": 27.0}], "directions": {"along a": {"the hops in one period of r²SCAN's route, each in some orientation and sense": [8, 8, 5, 3, 5, 8, 8, 5, 3, 5], "limiting hop": {"r²SCAN": 8, "PBEsol": 8, "RPBE": 8}, "migration barrier, eV": {"r²SCAN": 1.78, "PBEsol": 1.76, "RPBE": 1.57, "spread": "0.22 eV, or 13% of their mean size"}, "form 1 isn't on this route, whose barrier from its own lowest form is, in eV": {"r²SCAN": 1.66, "PBEsol": 1.69, "RPBE": 1.51}, "each method's limiting saddle over the plain Si antisite with a vacancy, eV": {"r²SCAN": 1.72, "PBEsol": 1.76, "RPBE": 1.56}, "activation energy, with its formation, eV": {"r²SCAN": 6.6, "PBEsol": 6.44, "RPBE": 5.96, "spread": "0.64 eV, or 10% of their mean size"}, "r²SCAN migration volume": 4.7, "rates": {"r²SCAN unstable mode, i THz": 2.9, "r²SCAN Vineyard prefactor from form 1, in the fixed cell, THz": 14.0, "prefactor with thermal expansion, as used, THz": 43.0, "prefactor in a method with another limiting hop or lowest form, from r²SCAN's vibrations of those, with thermal expansion, as used, THz": {"PBEsol": 49.0}, "log10 of the passages over one such saddle each way, per second, over the number of defects in the lowest form": {"100 °C": {"r²SCAN": -10.5, "PBEsol": -10.0, "RPBE": -7.5, "spread": 3.0}, "300 °C": {"r²SCAN": -2.1, "PBEsol": -1.8, "RPBE": -0.1, "spread": 2.0}, "400 °C": {"r²SCAN": 0.3, "PBEsol": 0.5, "RPBE": 1.9, "spread": 1.6}}}, "log10 of the defect's own diffusion coefficient at 300 °C, in cm²/s": {"r²SCAN": -17.9, "PBEsol": -18.0, "RPBE": -16.4}, "limiting saddle, in r²SCAN": {"moving atoms": [{"element": "Sc", "off the straight line": 0.67, "neighbours": {"Si": "1 at 2.49, 1 at 2.64, 1 at 2.76, 1 at 2.92, 1 at 3.10", "Sc": "1 at 3.00"}, "Bader charge": 1.47, "Bader volume": 13.4}], "structure": {"elements, in order": "Si49Sc46", "positions": [[-1.9918, 10.6515, -0.8165], [-1.9997, 9.0887, -2.7461], [5.9249, 10.5182, -8.2105], [5.9462, 9.0189, -10.0472], [8.0417, 15.6774, -8.2318], [8.237, 14.3476, -10.1456], [7.9701, 5.7399, -8.224], [7.9783, 4.1499, -10.0658], [1.9838, 10.692, -4.5546], [1.9898, 9.0954, -6.3866], [1.9408, 10.6726, -0.8718], [1.9867, 9.1085, -2.7198], [9.9103, 10.6793, -8.2759], [9.9753, 9.0973, -10.064], [4.0049, 15.6237, -4.6089], [4.0262, 14.0478, -6.4416], [4.0233, 15.6284, -0.9241], [4.0058, 14.0391, -2.7649], [4.0124, 5.7125, -8.2204], [4.0156, 4.1322, -10.0739], [1.9829, 10.6942, -8.2204], [1.9804, 9.1246, -10.0734], [3.9998, 5.7206, -4.5501], [3.9992, 4.1269, -6.3899], [3.9528, 5.7714, -0.8963], [4.0164, 4.1353, -2.6729], [3.9876, 15.6138, -8.2547], [4.0648, 14.0591, -10.0834], [5.9699, 10.6866, -4.5824], [5.9614, 9.0463, -6.3614], [5.9849, 10.6778, -0.9119], [5.9814, 9.084, -2.7394], [5.9884, 0.7778, -8.2361], [13.9857, 9.0737, -10.0721], [0.0068, 5.7302, -4.5979], [7.9518, 14.0206, -6.4835], [-0.0151, 5.754, -0.911], [0.0018, 4.1556, -2.7532], [0.0103, 15.6223, -4.567], [7.9798, 4.1411, -6.3941], [0.1024, 15.7812, -0.9836], [-0.0015, 14.0648, -2.6877], [9.9772, 10.6936, -4.5914], [9.9812, 9.1065, -6.4235], [-6.0028, 10.7111, -0.9362], [2.0053, 19.0054, -2.7605], [-1.9981, 10.6536, -4.5919], [-1.9951, 9.0691, -6.4141], [-1.9927, 13.0196, -1.442], [-1.9867, 6.3306, -2.7559], [6.4316, 12.7379, -9.5557], [5.987, 6.2912, -10.0639], [0.0095, 8.5213, -8.2276], [7.9649, 8.5331, -8.244], [7.9774, 1.3784, -10.0667], [1.9863, 13.4612, -4.5663], [2.0203, 6.3151, -6.3869], [2.0619, 13.4545, -0.9311], [1.983, 6.3337, -2.7301], [10.0097, 13.4553, -8.2513], [9.9609, 6.3284, -10.0557], [3.9937, 18.3976, -4.589], [3.9798, 11.2633, -6.4003], [-3.9973, 8.5254, -0.9141], [3.9842, 11.2603, -2.7238], [3.9607, 8.4813, -8.2279], [12.0016, 11.2507, -10.0643], [1.9808, 13.4634, -8.2453], [10.0796, 16.2906, -10.0704], [3.9739, 8.4959, -4.5442], [3.9854, 1.3572, -6.428], [3.9874, 8.504, -0.8972], [-3.9734, 11.2652, -2.7448], [11.9786, 8.4859, -8.254], [3.9006, 11.2181, -10.0889], [5.9961, 13.4561, -4.5814], [5.9853, 6.3012, -6.3798], [-1.9846, 3.5652, -0.9196], [5.987, 6.2992, -2.7169], [5.9949, 3.5509, -8.2327], [6.0299, 16.1375, -10.1208], [-0.0023, 8.497, -4.5787], [7.9526, 11.2522, -6.41], [-0.0229, 8.5644, -0.8806], [7.9706, 11.2708, -2.7588], [7.9881, 8.506, -4.5617], [-0.0061, 11.2608, -6.4012], [0.0155, 18.4472, -0.9352], [-0.0398, 11.2798, -2.7187], [2.0092, 3.5639, -4.5589], [1.9908, 16.2188, -6.4169], [1.957, 3.5833, -0.9009], [2.0561, 16.2451, -2.7814], [5.9966, 3.5503, -4.5322], [5.9979, 16.1584, -6.4546]]}}}, "along b": {"the hops in one period of r²SCAN's route, each in some orientation and sense": [13, 6, 7, 6, 13, 8, 5, 3, 5, 8], "limiting hop": {"r²SCAN": 13, "PBEsol": 13, "RPBE": 13}, "migration barrier, eV": {"r²SCAN": 2.11, "PBEsol": 1.98, "RPBE": 1.85, "spread": "0.26 eV, or 13% of their mean size"}, "form 1 isn't on this route, whose barrier from its own lowest form is, in eV": {"r²SCAN": 1.99, "PBEsol": 1.92, "RPBE": 1.8}, "each method's limiting saddle over the plain Si antisite with a vacancy, eV": {"r²SCAN": 2.04, "PBEsol": 1.98, "RPBE": 1.84}, "activation energy, with its formation, eV": {"r²SCAN": 6.92, "PBEsol": 6.66, "RPBE": 6.25, "spread": "0.68 eV, or 10% of their mean size"}, "r²SCAN migration volume": 4.5, "rates": {"r²SCAN unstable mode, i THz": 4.1, "r²SCAN Vineyard prefactor from form 1, in the fixed cell, THz": 27.0, "prefactor with thermal expansion, as used, THz": 82.0, "prefactor in a method with another limiting hop or lowest form, from r²SCAN's vibrations of those, with thermal expansion, as used, THz": {"PBEsol": 92.0}, "log10 of the passages over one such saddle each way, per second, over the number of defects in the lowest form": {"100 °C": {"r²SCAN": -14.5, "PBEsol": -12.8, "RPBE": -11.1, "spread": 3.4}, "300 °C": {"r²SCAN": -4.6, "PBEsol": -3.5, "RPBE": -2.4, "spread": 2.2}, "400 °C": {"r²SCAN": -1.9, "PBEsol": -0.9, "RPBE": 0.1, "spread": 2.0}}}, "log10 of the defect's own diffusion coefficient at 300 °C, in cm²/s": {"r²SCAN": -19.8, "PBEsol": -19.1, "RPBE": -18.0}, "limiting saddle, in r²SCAN": {"moving atoms": [{"element": "Sc", "off the straight line": 0.58, "neighbours": {"Si": "2 at 2.52, 2 at 2.80, 1 at 3.00"}, "Bader charge": 1.52, "Bader volume": 12.9}, {"element": "Si", "off the straight line": 0.02, "neighbours": {"Si": "1 at 2.38, 2 at 2.70", "Sc": "3 at 3.00, 2 at 3.24"}, "Bader charge": -0.53, "Bader volume": 22.2}], "structure": {"elements, in order": "Si49Sc46", "positions": [[-1.9958, 10.7822, -0.9592], [-1.9958, 9.1215, -2.7215], [5.9875, 10.7062, -8.2588], [5.9874, 9.1411, -10.0836], [7.9908, 15.6412, -8.2898], [8.008, 14.074, -10.116], [7.9621, 5.7488, -8.1574], [7.9307, 4.167, -9.9953], [1.9985, 10.6977, -4.5943], [1.9991, 9.0995, -6.4172], [1.9851, 10.7144, -0.9306], [1.978, 9.1342, -2.7562], [9.9794, 10.7021, -8.2448], [9.9677, 9.1197, -10.0891], [4.0504, 15.6453, -4.6042], [4.0317, 14.0509, -6.4636], [4.052, 15.6599, -0.869], [4.0743, 14.0589, -2.7347], [4.0129, 5.7489, -8.1574], [4.0442, 4.167, -9.9953], [1.9955, 10.7022, -8.2448], [2.0072, 9.1197, -10.0891], [3.9608, 5.7324, -4.4638], [3.9831, 4.154, -6.2933], [3.8907, 5.74, -0.9459], [5.9874, 0.664, -4.615], [3.9842, 15.6412, -8.2898], [3.9669, 14.0741, -10.116], [5.9874, 10.6741, -4.586], [5.9874, 9.0571, -6.3891], [5.9874, 10.6822, -0.9172], [5.9874, 9.1164, -2.7509], [5.9874, 0.7769, -8.2633], [13.9707, 9.0527, -10.1116], [-0.0588, 5.7538, -4.6042], [7.9432, 14.0509, -6.4635], [-0.0603, 5.7685, -0.869], [-0.0827, 4.1674, -2.7347], [0.0308, 15.6239, -4.4638], [7.9918, 4.154, -6.2933], [0.101, 15.6315, -0.9459], [0.447, 14.0695, -2.7543], [9.9764, 10.6977, -4.5942], [9.9758, 9.0995, -6.4172], [-5.9767, 10.7144, -0.9305], [2.0136, 19.0257, -2.7562], [-1.996, 12.9264, -4.8627], [-1.9958, 9.0654, -6.4642], [-4.4385, 14.0695, -2.7542], [-1.9958, 6.3522, -2.7393], [5.9875, 13.4657, -8.2955], [5.9875, 6.3592, -9.9992], [0.012, 8.5154, -8.2753], [7.988, 11.2963, -10.0726], [7.973, 8.5284, -8.2406], [7.9741, 1.3755, -10.0719], [2.165, 13.4536, -4.6302], [1.9662, 6.3339, -6.3951], [2.1452, 13.4637, -0.8505], [10.007, 13.4718, -8.2058], [9.9322, 6.342, -10.0542], [4.0, 18.4144, -4.5949], [4.0074, 11.2611, -6.4238], [-3.971, 8.5599, -0.9195], [4.013, 11.2766, -2.7506], [4.0019, 8.5284, -8.2407], [11.984, 11.267, -10.072], [1.9679, 13.4718, -8.2059], [10.026, 16.2335, -10.0542], [3.976, 8.5003, -4.5694], [4.0138, 1.3812, -6.4045], [3.9701, 8.5132, -0.9311], [-3.9643, 11.3579, -2.8248], [11.9629, 8.5154, -8.2753], [3.9869, 11.2963, -10.0726], [5.9874, 13.459, -4.6142], [5.9874, 6.2406, -6.2466], [-1.9958, 3.5718, -0.8644], [5.9874, 4.3474, -2.1671], [5.9874, 3.5521, -8.13], [5.9875, 16.1521, -10.1694], [-0.0083, 8.5229, -4.595], [7.9675, 11.2611, -6.4237], [-0.0206, 8.5599, -0.9195], [7.9619, 11.2766, -2.7506], [7.9989, 8.5003, -4.5694], [-0.0221, 11.2727, -6.4045], [0.0215, 18.4047, -0.9311], [-0.0272, 11.3579, -2.8248], [1.8267, 3.5621, -4.6302], [2.0255, 16.2254, -6.3952], [1.8465, 3.5722, -0.8504], [2.1527, 16.269, -2.7382], [1.8389, 6.3775, -2.7382], [5.9874, 16.2177, -6.4742]]}}}, "along c": {"the hops in one period of r²SCAN's route, each in some orientation and sense": [8, 1, 1, 8, 5, 3, 5, 8, 1, 1, 8, 5, 3, 5], "limiting hop": {"r²SCAN": 8, "PBEsol": 8, "RPBE": 8}, "energies and rates": "the same as along a", "log10 of the defect's own diffusion coefficient at 300 °C, in cm²/s": {"r²SCAN": -17.9, "PBEsol": -18.1, "RPBE": -16.5}}}, "for reference, copper's vacancy, calculated alike": {"migration barrier, eV": {"r²SCAN": 0.81, "PBEsol": 0.82, "RPBE": 0.69}, "activation energy, with its formation, eV": {"r²SCAN": 1.96, "PBEsol": 2.07, "RPBE": 1.68}}, "doubts": ["Some of these results are doubtful; see the notes after them."], "notes_on_the_results": {"doubts": ["The potential's search left paths untried or unsettled that might be lower."]}, "run_times": ["r²SCAN relaxation of the crystal, and its stresses in each functional, in our DFT code (4 atoms): 109 s on 16 vCPUs (AMD EPYC).", "r²SCAN relaxation in our DFT code (96 atoms): 16 s on 16 vCPUs (AMD EPYC).", "r²SCAN single point, with a search for lower electronic states, in our DFT code (96 atoms): 247 s on 16 vCPUs (AMD EPYC).", "PBEsol single point, with a search for lower electronic states, in our DFT code (96 atoms): 124 s on 16 vCPUs (AMD EPYC).", "RPBE single point, with a search for lower electronic states, in our DFT code (96 atoms): 126 s on 16 vCPUs (AMD EPYC).", "r²SCAN vibrations in our DFT code, 6 runs (95 to 96 atoms): 11 to 426 s each on one H200.", "search for forms and paths on a learned potential (95 atoms): 6,523 s on 16 vCPUs (AMD EPYC).", "r²SCAN single points on proposed structures in our DFT code, 8 runs (95 atoms): 71 to 152 s each on 16 vCPUs (AMD EPYC).", "r²SCAN relaxation in our DFT code, 17 runs (95 atoms): 7 to 19 s each on one H200.", "r²SCAN climbing-image elastic band in our DFT code, 20 runs (95 atoms): 15 to 45 s each on one H200.", "r²SCAN single point, with a search for lower electronic states, in our DFT code, 25 runs (95 atoms): 14 to 33 s each on one H200.", "PBEsol single point, with a search for lower electronic states, in our DFT code, 25 runs (95 atoms): 11 to 24 s each on one H200.", "RPBE single point, with a search for lower electronic states, in our DFT code, 25 runs (95 atoms): 11 to 24 s each on one H200."]}